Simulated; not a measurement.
{"material": "Cmcm TaB(010) on F-43m GaN(100)", "family": "metals on semiconductors and insulators", "design": {"substrate": "GaN F-43m", "film": "TaB", "fit": 1}, "method": "One abrupt interface between two stoichiometric slabs in vacuum, at 0 K, with the film strained to the substrate. Indices are on the axes of each space group's standard setting. Each crystal was relaxed beforehand in r²SCAN+rVV10 in VASP. The learned potential PET-MAD ranked its faces and endings, and with D3 chose the arrangement, and but for magnetic metals and some other magnets set the film's thinning and inner displacements and each slab's far face, which DFT holds as they are. r²SCAN+rVV10 in our DFT code (PAW, 480 eV, dipole correction) relaxed up to 6 Å on each side of the interface, and the same atoms of each slab alone, for up to three pairs of endings. The values are those of the pair with the highest work of separation less the cost of its two cuts, which is the potential's less what the bare slabs gain in DFT. Band edges are those of the unstrained bulk crystals in HSE06, plus any spin–orbit shift from r²SCAN in VASP, lined up by the atoms' potentials in each slab's middle, and followed to the interface along any field there.", "check_against_measurements": {"summary": "The barriers were compared with published measurements on 249 pairs, whatever face was measured and with a pair's two barriers related by its measured gap, and were 0.45 eV off for electrons and 0.53 for holes (root mean square), with the largest misses on wide gaps. Their differences between two substrates under one metal beat predicting none, though for electrons only narrowly without the gaps of over 5 eV, but those between two metals on one substrate didn't: they were 0.44 eV off against 0.38, though 70% of those measured at 0.2 eV or more had the right sign. The works were compared with those of 62 pairs, mostly from liquid drops on ceramics or glass and then raised by 28% (the median by which the solid metals' calculated surface energies exceed their liquids' measured surface tensions), and were 0.76 J/m² too high on average, most of all on nitrides, SiC and diamond, and their differences were worse than predicting none (1.04 against 0.54 J/m²). The dipole is unchecked. Where two metals' barriers were calculated to differ by 0.65 eV or more, the measured difference was typically a third of that, so a ranking of metals is the calculation's, and may not hold in real contacts. The 25 electron barriers that were calculated at 0.6 eV or less, with 1.5 eV or more for holes, were 0.5 eV too low on average. About a fifth of the library was added after this comparison: most of its magnets, ordered alloys and semimetals, every crystal of over 24 atoms, and those with Pr, Nd or a noble gas. Eleven electron barriers with those metals, seven of them Cr's, were then 0.77 eV off, or 0.43 without Cr on BN, which was 2.2 eV too low. Three more were stopped unfinished.", "properties": {"electron barrier": {"bar": "missed, with an error in a change of substrate of 0.63 eV, against a bar of 0.40 and 1.31 for predicting no change", "least_change_taken_as_resolved": "0.65 eV"}, "hole barrier": {"bar": "missed, with an error in a change of substrate of 0.80 eV, against a bar of 0.40 and 1.71 for predicting no change", "least_change_taken_as_resolved": "0.8 eV"}}, "failed": {"a barrier's change between two metals on one substrate": "an error of 0.44 eV, against a bar of 0.40 and 0.38 for predicting no change", "work of separation": "an error in a change of 1.04 J/m², against a bar of 0.45 and 0.54 for predicting no change"}}, "known_limit": "Against measurements of liquid metals on crystals with a gap, this method's works of separation did worse than predicting no change. They are those of ideal, clean faces, and can be many times the measured ones, above all on diamond, SiC and nitrides. Our DFT code often warns that a k-mesh, which is shifted off Γ, lacks the crystal's symmetry. For 107 bulk crystals with that warning, the HSE06 gaps were within 0.1 eV of VASP's. Its effect on the slabs is untested.", "warnings": ["Nothing tests how far the two crystals would react in time, or whether this interface could be grown. Other faces, endings or oxygen contents can give very different values."], "caution": "Some of these results are doubtful; see the notes after them.", "substrate": {"formula": "GaN", "space_group": "F-43m", "lattice_lengths_A": [4.497, 4.497, 4.497], "face": "(100)", "cells_in_the_ending": 2, "outer_planes_before_relaxing": "N, Ga₂ at 1.1 Å, N₂ at 2.2 Å", "on_the_relaxed_bare_face": "each element's outermost atom lies at a depth of 0.0 Å for N and 1.2 Å for Ga", "hse06_gap_eV": 3.0, "r2scan_rvv10_gap_without_spin_orbit_coupling_eV": 2.14, "spin_orbit_coupling_included": true, "bare_ionisation_energy_eV": 9.23, "bare_electron_affinity_eV": 6.23}, "film": {"formula": "TaB", "space_group": "Cmcm", "lattice_lengths_A": [3.273, 8.664, 3.15], "face": "(010)", "cells_in_the_ending": 1, "outer_planes_before_relaxing": "Ta, B at 0.7 Å, B at 1.8 Å, Ta at 2.5 Å", "on_the_relaxed_bare_face": "each element's outermost atom lies at a depth of 0.0 Å for Ta and 0.8 Å for B", "note": "The lattice lengths are the unstrained crystal's, and the bare levels the strained film's.", "bare_work_function_eV": 4.49}, "fit": "2 cells of TaB(010) on 2 of GaN(100), with [10-1] along [001], in 20.2 Å² and 60 atoms; the film is strained by +0.9% and −2.9% in the plane and +0.7% along its normal", "values": {"electron_barrier_eV": 1.17, "hole_barrier_eV": 1.83, "work_of_separation_J_per_m2": 5.95, "shortest_distance_across_A": 2.11, "interface_dipole_eV": -2.92}, "standard_errors": {}, "definitions": {"electron_barrier_eV": "The substrate's conduction edge less the Fermi level.", "hole_barrier_eV": "The Fermi level less the substrate's valence edge.", "work_of_separation_J_per_m2": "The energy to part the interface into two relaxed slabs, with the film still strained.", "shortest_distance_across_A": "The shortest distance between an atom of the substrate and one of the film.", "interface_dipole_eV": "How far joining raises the film's levels against the substrate's, from where a common vacuum level puts them."}, "search": ["the learned potential PET-MAD, with D3's dispersion, relaxed 64 placings of 4 pairs of endings, and has a work of separation of 5.69 J/m² for this one", "GaN(100) is made neutral by a partly filled outer plane, and ends, before relaxing and in 2 cells of its face, in N, Ga₂ at 1.1 Å, N₂ at 2.2 Å", "TaB ends, before relaxing and in one cell of its face, in Ta, B at 0.7 Å, B at 1.8 Å, Ta at 2.5 Å"], "other_endings": ["in the same DFT with GaN ending in Ga, N₂ at 1.1 Å, Ga₂ at 2.2 Å, which ranks 1.52 J/m² behind: electron barrier 0.46 eV, hole barrier 2.54 eV, dipole +1.58 eV and work of separation 4.06 J/m², with a bare ionisation energy of 5.44 eV for GaN and Ta–N nearest across (its joined cell's furthest atom, of Ga, moved 0.89 Å)", "in the same DFT with TaB ending in B, Ta at 0.7 Å, Ta at 2.5 Å, which ranks 1.73 J/m² behind: electron barrier 0.67 eV, hole barrier 2.34 eV, dipole −2.00 eV and work of separation 4.03 J/m², with a bare work function of 4.89 eV for TaB and B–N nearest across (its joined cell's furthest atom, of N, moved 0.33 Å; less sure, for states deep in a bare slab's gap)"], "bonding": "shortest distance across 2.11 Å (Ta–N, the film's atom first); contacts within 1.17 times their covalent radii and 0.7 Å of both atoms' shortest: Ta–N 9.9 per nm² at 2.11–2.12 Å", "structure": {"cell_A": [[3.18, 3.18, 0.0], [-3.18, 3.18, 0.0], [0.0, 0.0, 46.08]], "symbols": "N Ga Ga N N Ga Ga N N Ga Ga N N Ga Ga N N Ga Ga N N Ga Ga N N Ga Ga N N Ga Ga N N Ga Ga N Ta B B Ta Ta B B Ta Ta B B Ta Ta B B Ta Ta B B Ta Ta B B Ta", "substrate_atoms": 36, "positions_from_the_learned_potential_A": [[-0.06, 1.59, 6.64], [0.01, 0.26, 7.85], [0.01, 2.92, 7.86], [1.59, 3.18, 8.96], [-1.59, 3.18, 8.96], [-1.57, 4.77, 10.1], [1.57, 4.77, 10.09], [-0.0, 1.59, 11.2], [0.0, 4.77, 11.21], [3.18, 3.18, 12.33], [-0.0, 3.18, 12.33], [1.59, 3.18, 13.46], [-1.59, 3.18, 13.46], [-1.59, 4.77, 14.58], [-1.59, 1.59, 14.58], [-0.0, 1.59, 15.71], [-0.0, 4.77, 15.71], [-3.18, 3.18, 16.83], [0.0, 3.18, 16.83], [1.59, 3.18, 17.95], [-1.59, 3.18, 17.95], [1.59, 1.59, 19.08], [1.59, 4.77, 19.08], [0.0, 1.59, 20.2], [-0.0, 4.77, 20.2], [3.18, 3.18, 21.32], [0.01, 3.18, 21.32], [1.59, 3.18, 22.45], [-1.59, 3.18, 22.43], [-1.59, 4.75, 23.55], [-1.59, 1.61, 23.55], [-0.0, 1.59, 24.67], [0.0, 4.76, 24.67], [3.08, 3.18, 25.81], [0.11, 3.17, 25.82], [-1.59, 3.18, 26.74], [0.0, 1.6, 39.44], [-1.59, 3.19, 38.66], [0.0, 3.19, 37.69], [1.59, 1.6, 36.92], [0.0, 3.19, 35.12], [1.59, 1.6, 34.38], [0.0, 1.6, 33.33], [-1.59, 3.19, 32.59], [0.0, 1.6, 30.77], [-1.59, 3.19, 29.99], [0.04, 3.19, 29.06], [-1.58, 4.73, 28.17], [0.0, 4.78, 39.44], [1.59, 3.19, 38.66], [0.0, 0.01, 37.69], [-1.59, 1.6, 36.92], [0.0, 0.01, 35.12], [-1.59, 1.6, 34.38], [0.0, 4.78, 33.33], [1.59, 3.19, 32.59], [0.0, 4.78, 30.77], [1.59, 3.19, 30.04], [3.14, 3.19, 29.06], [-1.59, 1.65, 28.17]], "relaxed_positions_A": [[-0.06, 1.59, 6.64], [0.01, 0.26, 7.85], [0.01, 2.92, 7.86], [1.59, 3.18, 8.96], [-1.59, 3.18, 8.96], [-1.57, 4.77, 10.1], [1.57, 4.77, 10.09], [-0.0, 1.59, 11.2], [0.0, 4.77, 11.21], [3.18, 3.18, 12.33], [0.0, 3.18, 12.33], [1.59, 3.18, 13.46], [-1.59, 3.18, 13.46], [-1.59, 4.77, 14.58], [-1.59, 1.59, 14.58], [0.0, 1.59, 15.71], [0.0, 4.77, 15.71], [-3.18, 3.18, 16.83], [0.0, 3.18, 16.83], [1.59, 3.18, 17.95], [-1.59, 3.18, 17.95], [1.59, 1.59, 19.08], [1.59, 4.77, 19.08], [0.0, 1.59, 20.2], [0.0, 4.77, 20.2], [3.17, 3.18, 21.32], [0.01, 3.18, 21.32], [1.59, 3.18, 22.45], [-1.59, 3.18, 22.42], [-1.59, 4.75, 23.56], [-1.59, 1.61, 23.56], [-0.0, 1.59, 24.67], [0.0, 4.77, 24.67], [3.08, 3.18, 25.82], [0.1, 3.18, 25.82], [-1.59, 3.19, 26.75], [-0.0, 1.6, 39.5], [-1.59, 3.19, 38.72], [0.0, 3.19, 37.75], [1.59, 1.6, 36.98], [0.0, 3.19, 35.18], [1.59, 1.6, 34.44], [0.0, 1.6, 33.39], [-1.59, 3.19, 32.65], [0.0, 1.6, 30.82], [-1.59, 3.19, 30.0], [0.04, 3.19, 29.09], [-1.59, 4.74, 28.19], [-0.0, 4.78, 39.5], [1.59, 3.19, 38.72], [0.0, 0.01, 37.75], [-1.59, 1.6, 36.98], [0.0, 0.01, 35.18], [-1.59, 1.6, 34.44], [0.0, 4.78, 33.39], [1.59, 3.19, 32.65], [0.0, 4.78, 30.82], [1.59, 3.19, 30.05], [3.14, 3.19, 29.09], [-1.59, 1.64, 28.19]], "largest_force_eV_per_A": 0.014}, "notes_on_the_results": {"warnings": ["The slab of GaN carries a field, by which its levels are put 0.25 eV higher at the interface than in its middle. The values are less sure for that.", "Alone, the slab of GaN has states deep in its gap, as a face that isn't fully reconstructed does. Its bare levels, the dipole and the work may therefore be far from a real surface's, and so may the line-up where the crystals hardly bond."]}, "run_times": ["structure search with the learned potential PET-MAD and D3 (60 atoms): 102 s on 16 vCPUs (Intel Xeon).", "r²SCAN+rVV10 potentials and edges of a bulk crystal in our DFT code (2 atoms): 6 s on 16 vCPUs (AMD EPYC).", "HSE06 band edges of a bulk crystal in our DFT code (2 atoms): 4 s on 16 vCPUs (AMD EPYC).", "r²SCAN+rVV10 relaxation of a slab in our DFT code, 7 runs (24 to 60 atoms): 29 to 171 s each on 16 vCPUs (AMD EPYC, Intel Xeon).", "r²SCAN+rVV10 single point of a slab in our DFT code, 7 runs (24 to 60 atoms): 20 to 210 s each on 16 vCPUs (Intel Xeon)."]}